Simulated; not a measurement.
{"material": "amorphous Al₆₁Si₃₉ oxide", "family": "silicate, aluminate and oxynitride glasses", "design": {"Al": 61, "Mg": 0, "Sr": 0, "La": 0, "Y": 0, "Sc": 0, "Ta": 0, "Ti": 0, "nitrogen": 0}, "nominal_atomic_percent": {"Al": 22.64, "Si": 14.47, "O": 62.89}, "method": "One small cell of this glass, which a learned potential quenched from the melt. r²SCAN in the DFT code relaxed the atoms without spin, in a cell whose volume the potential had set, and HSE06 was run on the result. A gap lies between a cell's highest filled and lowest empty levels at Γ, so tail and defect states count. The formation energy is from the elements' crystals and O₂ and N₂ molecules, with no correction. The quench is many orders of magnitude faster than any real melt's, and the glass has no hydrogen or pores, so a deposited film may be denser or lighter. This composition may crystallise or unmix when it is really melted.", "check_against_measurements": "None of these values has been checked against measurements.", "atoms_in_the_cell": {"Al": 18, "O": 51, "Si": 12}, "shows_crystalline_order": false, "formation_energy_ev_per_atom": -3.015, "r2scan_gap_ev": 4.593, "hse06_gap_ev": 5.71, "relaxation": {"converged": true, "steps": 5, "energy_change_ev": -0.067, "largest_force_left_ev_per_angstrom": 0.046}, "structure_from_the_learned_potential": {"cubic_cell_side_angstrom": 10.151, "positions_angstrom": {"Al": [[1.652, 6.468, 6.171], [7.724, 6.445, 5.25], [6.801, 7.885, 0.224], [10.078, 5.198, 3.785], [1.059, 3.931, 6.529], [3.72, 8.453, 8.989], [4.313, 9.091, 1.642], [5.678, 2.565, 4.664], [2.814, 1.561, 5.328], [6.377, 7.998, 7.003], [7.474, 5.864, 2.146], [8.542, 3.274, 5.44], [9.322, 2.987, 2.157], [7.703, 0.222, 5.268], [9.673, 2.317, 8.423], [6.278, 8.454, 3.366], [8.687, 10.013, 2.185], [6.364, 1.406, 1.669]], "O": [[6.055, 1.721, 10.145], [8.167, 1.611, 1.982], [3.066, 6.643, 5.191], [9.623, 8.858, 8.438], [4.625, 1.302, 5.233], [0.841, 2.997, 1.641], [9.061, 3.787, 9.204], [7.638, 6.203, 0.059], [2.307, 3.077, 5.825], [2.943, 9.982, 9.27], [8.314, 7.528, 6.547], [8.674, 4.564, 1.476], [6.032, 3.662, 8.106], [4.66, 8.729, 7.482], [8.543, 1.044, 8.782], [1.247, 1.865, 8.463], [1.902, 0.828, 4.094], [0.064, 6.077, 9.701], [5.971, 5.094, 2.574], [7.072, 8.665, 8.683], [1.903, 8.356, 3.597], [8.152, 9.332, 0.585], [0.808, 7.919, 6.425], [5.989, 6.232, 7.218], [2.567, 7.153, 9.098], [7.742, 9.602, 3.669], [3.947, 9.111, 5.079], [9.16, 9.959, 6.085], [9.702, 2.984, 6.725], [8.53, 6.093, 3.697], [6.296, 9.814, 6.22], [6.947, 7.551, 2.001], [6.393, 7.532, 4.908], [2.846, 9.944, 1.813], [5.734, 9.993, 2.204], [0.55, 5.277, 5.416], [5.354, 4.002, 5.567], [4.453, 7.893, 3.002], [3.847, 2.324, 8.806], [0.206, 9.943, 2.363], [7.676, 4.757, 6.019], [7.355, 1.996, 5.106], [4.949, 8.261, 0.173], [1.606, 5.286, 7.644], [9.327, 3.534, 3.872], [2.186, 4.794, 0.16], [5.067, 3.991, 0.401], [5.558, 2.614, 2.8], [1.121, 5.391, 2.58], [3.36, 4.012, 2.348], [3.158, 0.644, 6.906]], "Si": [[4.589, 9.963, 6.268], [8.912, 5.144, 10.033], [1.87, 4.267, 1.687], [2.719, 1.188, 8.465], [1.691, 9.868, 2.947], [9.578, 8.587, 6.824], [8.381, 9.645, 9.115], [3.327, 7.9, 4.238], [4.943, 4.015, 2.018], [6.124, 4.68, 6.817], [1.631, 5.867, 9.233], [5.267, 2.895, 9.355]]}}, "structure_relaxed_by_dft": {"cubic_cell_side_angstrom": 10.151, "positions_angstrom": {"Al": [[1.655, 6.478, 6.167], [7.747, 6.451, 5.232], [6.791, 7.898, 0.233], [10.095, 5.206, 3.761], [1.072, 3.929, 6.514], [3.71, 8.466, 8.984], [4.29, 9.102, 1.641], [5.673, 2.571, 4.67], [2.802, 1.575, 5.331], [6.364, 7.992, 6.996], [7.478, 5.868, 2.124], [8.557, 3.277, 5.433], [9.339, 2.96, 2.155], [7.705, 0.217, 5.276], [9.681, 2.306, 8.424], [6.242, 8.447, 3.38], [8.674, 9.995, 2.195], [6.352, 1.406, 1.669]], "O": [[6.031, 1.712, 10.146], [8.159, 1.596, 1.978], [3.075, 6.636, 5.199], [9.633, 8.845, 8.445], [4.617, 1.306, 5.211], [0.85, 2.983, 1.619], [9.073, 3.781, 9.214], [7.644, 6.193, 0.095], [2.343, 3.114, 5.812], [2.971, 10.008, 9.293], [8.322, 7.526, 6.534], [8.69, 4.556, 1.489], [6.062, 3.657, 8.114], [4.643, 8.705, 7.463], [8.552, 1.03, 8.798], [1.258, 1.871, 8.463], [1.863, 0.844, 4.119], [0.066, 6.076, 9.708], [5.969, 5.111, 2.572], [7.075, 8.652, 8.679], [1.882, 8.361, 3.633], [8.144, 9.314, 0.583], [0.826, 7.942, 6.422], [5.985, 6.222, 7.239], [2.55, 7.164, 9.09], [7.726, 9.585, 3.682], [3.954, 9.124, 5.045], [9.157, 9.958, 6.1], [9.712, 2.982, 6.722], [8.548, 6.11, 3.679], [6.291, 9.808, 6.22], [6.94, 7.557, 2.01], [6.39, 7.508, 4.913], [2.841, 9.964, 1.86], [5.721, 9.993, 2.212], [0.542, 5.289, 5.408], [5.34, 3.996, 5.588], [4.431, 7.88, 2.99], [3.852, 2.351, 8.785], [0.193, 9.954, 2.375], [7.674, 4.757, 6.001], [7.361, 1.999, 5.1], [4.939, 8.271, 0.172], [1.6, 5.286, 7.64], [9.35, 3.533, 3.867], [2.194, 4.775, 0.137], [5.075, 3.999, 0.396], [5.56, 2.628, 2.797], [1.131, 5.387, 2.551], [3.357, 4.004, 2.346], [3.156, 0.639, 6.904]], "Si": [[4.582, 9.959, 6.258], [8.924, 5.138, 10.052], [1.872, 4.257, 1.664], [2.732, 1.199, 8.468], [1.68, 9.872, 2.979], [9.585, 8.578, 6.834], [8.387, 9.627, 9.118], [3.314, 7.889, 4.231], [4.94, 4.033, 2.01], [6.128, 4.679, 6.822], [1.631, 5.865, 9.229], [5.269, 2.901, 9.355]]}}, "run_times": ["a learned potential's quench at 7 K/ps in LAMMPS, 4 melts to a run, 4 runs (399 to 404 atoms): 2,974 to 3,330 s each on 4 vCPUs (Intel Xeon).", "a learned potential's quench of 6 small cells in LAMMPS (81 atoms): 166 s on 4 vCPUs (Intel Xeon).", "r²SCAN relaxation, 6 runs (78 to 81 atoms): 19 to 25 s each on 16 vCPUs (AMD EPYC).", "r²SCAN single point, 6 runs (78 to 81 atoms): 7 to 9 s each on 16 vCPUs (AMD EPYC).", "HSE06 single point, 6 runs (78 to 81 atoms): 13 to 23 s each on 16 vCPUs (AMD EPYC, Intel Xeon)."]}